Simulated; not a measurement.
{"series": "Thermal ALD on Al₃Ti(110) from TiF4", "what_changes": "the co-reactant", "about": "These values are gathered from the members' own records, and the series may have further members that aren't given here. A pair of members is compared in the methods that have both. The methods disagree on it if two put it in opposite orders, each by more than any stated margin, and it's otherwise too close to tell if one is within that margin. Signs are counted likewise. A percentage is null where the mean size is within the margin. Agreement between methods doesn't show that they're right.", "quantities": [{"quantity": "the lowest temperature at which the film grows, limited or not, in K", "methods_and_checks": ["Our own mean-field simulations of thermal ALD on one face of the film, every 25 °C from 50 to 650 °C, with rate constants from plane-wave DFT: rev-vdW-DF2's structures and vibrations, and each functional's single points. Doses are 10 Pa of the precursor for 2 s and 100 Pa of each co-reactant for 10 s. optB88-vdW is close kin to rev-vdW-DF2, and RPBE has no dispersion, which can give a molecule a false barrier to landing. The model has only the film's own surface and buries free carbon only where a quantity says so, so it can miss the decomposition that ends a real window. It assumes that by-products never return, so that an uphill cycle can run, that a dose of Si or B limits itself, and that just one layer of a compound film can react in a cycle, and mixes freely. It also assumes that H and a co-reactant's own species don't crowd the precursor's, though in DFT's layers they do. Many windows rest on that, so a note gives rev-vdW-DF2's value with shared crowding where it differs. Each cycle has its own list of steps, whose choice can change a carbon-bearing precursor's growth hundreds of times, and decide whether there is any. A full layer can jam, since a step's products need their whole size in it, which can give a false lack of growth. Growth can be very sensitive to those sizes: making one residue 7% smaller cut one cycle's a hundredfold, and giving fragments that differ only in H their own sizes, in place of one, moved some onsets by over 200 K, in several functionals alike. Growth counts as the film's where it's near its composition, the precursor doesn't go on depositing with its residues, and no one foreign solid stays favoured, with over one atom a nm² of its foreign elements on the face, through all the doses (in unlimited growth, the precursor's) of the last cycle, or of most of the last ones where they swing. One usually is after some dose, so a real film may be impure. Growth doesn't count as self-limited where a longer dose of the precursor, or of a co-reactant with Al or Zn, was found to raise the deposit steeply, to several layers. All four functionals put every checked deposition from a halide, a carbonyl or RuO4 too far uphill, by about half of its enthalpy's mean size, so a lack of growth, or etching, may be false even where they agree. This model missed our pass mark against published processes (70% of each outcome right, and temperatures within 50 K, better than guessing their median and 75% in order). So did an earlier version, whose cases guided its changes. It ran at its own doses, on flat faces, and is fitted to no case, but wasn't built blind to any. Growth counted, self-limited or not, at any temperature that the paper tried, unless one foreign solid stayed favoured. The figures are rev-vdW-DF2's. Its new cases are too few for a pass. Of 6 processes that grew the metal, it grew it in 3, but all of those are just old cases with one more dose. In 6 that grew an oxide or a nitride, it grew no metal, but nothing else either. For 7 precursors, its temperatures of decomposition were a mean 219 K from the published ones (42% of the absolute temperature; +162 K with its sign), or 120 K (23%; +40 K) if their carbon can become graphite, against 85 K for guessing their median. Many of the published ones are only upper bounds, and one is disputed. On the old cases, which are no test of the changes, it grew the metal in 19 of the 24 that did (RPBE in 4, and rev-vdW-DF2 in 2 if every adsorbate crowds every other), and wrongly in 3 of the 11 that didn't. It was off by 78 K (16%; +58 K) in 18 lowest reported temperatures of growth, against 47 K for guessing, and by 267 K (50%; +255 K) in 8 of decomposition, or 126 K (24%; +37 K) with graphite, against 86 K. Temperatures outside 50 to 650 °C count as those ends, and without graphite 9 of the 15 precursors didn't decompose below 650 °C. Most of the processes that grew the metal burn the ligands of Ru, Rh or Ir, and none confirms the model's growth from a chloride, or of a silicide or an aluminide. The model also missed our pass mark on published processes for Co, Cu, Ni, Pt, W and four nitrides, with no silicide or aluminide among them. They were listed beforehand, but the model was then changed after runs on closely related cycles, and a few weren't calculated. In rev-vdW-DF2 it grew the metal in 13 of 15 that did (7 if every adsorbate crowds every other, and 4 in RPBE), though two of those were only a Cu precursor's own decomposition. The count stayed at 13 until more of nitrogen's steps were added, which made it 14, but that came after these results had been seen, so the gain is no test. It grew the metal in just 2 of 12 more that had been set aside as poorer tests. It grew a conducting nitride in 2 of 10 that did, and only from 450 °C. Of 28 that gave an oxide, another nitride or nothing, it wrongly grew the conductor in 11 (4 with that crowding), and nothing in 14. With O₂ or O₃ as the only co-reactant, all 12 processes of Co, Cu, Ni and W really gave oxides, but it gave the metal in 7. It was off by a mean 122 K (23% of the absolute temperature; +89 K with its sign) in 11 lowest reported temperatures of growth, most of all on the nitrides, against 79 K for guessing their median. In 11 temperatures of decomposition, many only bounds and none on Cu or Ni, it was off by 264 K (51%; +264 K), or 135 K (26%; +84 K) with graphite, against 66 K. Those figures count as 650 °C the 2 that didn't grow below that, and the 7 that didn't decompose (1 with graphite)."], "members": [{"member": "Al(C2H5)3", "note": "None up to 923 K in rev-vdW-DF2, r²SCAN+rVV10, optB88-vdW and RPBE. The cycles already deposit from 373 K in rev-vdW-DF2 (solid TiC), 398 K in r²SCAN+rVV10 (solid TiC) and 398 K in optB88-vdW (solid TiC), and only the favouring of that solid keeps this from counting. How much of it would form wasn't calculated. AlF or AlF3 or TiF3 leaves as fast as its vapour pressure in the model allows at 275 to 450 °C in rev-vdW-DF2; 375 to 625 °C in r²SCAN+rVV10; 300 to 500 °C in optB88-vdW; 150 °C in RPBE. That rate is an upper bound, and the pressure can be several powers of ten off, so any etching, onset or end of growth there is unsure. Up to 400 °C the film is etched as TiF3 in only some functionals (250 to 400 °C in RPBE), so that may be their error. At 250 °C that gas's vapour pressure is about 1e-7 Pa in rev-vdW-DF2, 1e-10 Pa in r²SCAN+rVV10, 1e-9 Pa in optB88-vdW and 1e1 Pa in RPBE. In rev-vdW-DF2 at 350 to 400 °C a dose converts or removes nearly all of the main solid in the one layer within reach, so with a deeper reach it might go on. Near or below the simulated amounts of C*, DFT's layers rebuild the face or react, so their saturation is unsure, and a real face may go on reacting."}, {"member": "Al(CH3)2Cl and then H2", "note": "None up to 923 K in rev-vdW-DF2, optB88-vdW and RPBE. The cycles already deposit from 473 K in rev-vdW-DF2 (solid TiC), and only the favouring of that solid keeps this from counting. How much of it would form wasn't calculated. AlF or AlF3 or TiF3 leaves as fast as its vapour pressure in the model allows at 275 to 450 °C in rev-vdW-DF2; 375 to 625 °C in r²SCAN+rVV10; 300 to 475 °C in optB88-vdW; 150 °C in RPBE. That rate is an upper bound, and the pressure can be several powers of ten off, so any etching, onset or end of growth there is unsure. Up to 400 °C the film is etched as TiCl4 in only some functionals (350 to 400 °C in optB88-vdW; 225 to 275 °C in RPBE), so that may be their error. Up to 400 °C the film is etched as TiF3 in only some functionals (375 to 400 °C in rev-vdW-DF2; 300 to 400 °C in RPBE), so that may be their error. At 300 °C that gas's vapour pressure is about 1e-5 Pa in rev-vdW-DF2, 1e-8 Pa in r²SCAN+rVV10, 1e-6 Pa in optB88-vdW and 1e3 Pa in RPBE. In rev-vdW-DF2 at 275 to 400 °C a dose converts or removes nearly all of the main solid in the one layer within reach, so with a deeper reach it might go on. Near or below the simulated amounts of C*, DFT's layers rebuild the face or react, so their saturation is unsure, and a real face may go on reacting.", "r²SCAN+rVV10": 448.0}, {"member": "Al(CH3)3", "note": "None up to 923 K in rev-vdW-DF2, r²SCAN+rVV10, optB88-vdW and RPBE. The cycles already deposit from 498 K in rev-vdW-DF2 (solid TiC), 498 K in r²SCAN+rVV10 (solid TiC) and 573 K in optB88-vdW (solid TiC), and only the favouring of that solid keeps this from counting. How much of it would form wasn't calculated. AlF or AlF3 or TiF3 leaves as fast as its vapour pressure in the model allows at 275 to 450 °C in rev-vdW-DF2; 375 to 625 °C in r²SCAN+rVV10; 300 to 500 °C in optB88-vdW; 150 °C in RPBE. That rate is an upper bound, and the pressure can be several powers of ten off, so any etching, onset or end of growth there is unsure. Up to 400 °C the film is etched as TiF3 in only some functionals (325 to 400 °C in RPBE), so that may be their error. At 325 °C that gas's vapour pressure is about 1e-4 Pa in rev-vdW-DF2, 1e-7 Pa in r²SCAN+rVV10, 1e-6 Pa in optB88-vdW and 1e3 Pa in RPBE. In rev-vdW-DF2 at 350 to 400 °C a dose converts or removes nearly all of the main solid in the one layer within reach, so with a deeper reach it might go on. Near or below the simulated amounts of C*, DFT's layers rebuild the face or react, so their saturation is unsure, and a real face may go on reacting."}, {"member": "Al(CH3)3 and then H2", "note": "None up to 923 K in rev-vdW-DF2, optB88-vdW and RPBE. The cycles already deposit from 498 K in rev-vdW-DF2 (solid TiC) and 648 K in optB88-vdW (solid TiC), and only the favouring of that solid keeps this from counting. How much of it would form wasn't calculated. AlF or AlF3 or TiF3 leaves as fast as its vapour pressure in the model allows at 275 to 450 °C in rev-vdW-DF2; 375 to 625 °C in r²SCAN+rVV10; 300 to 475 °C in optB88-vdW; 150 °C in RPBE. That rate is an upper bound, and the pressure can be several powers of ten off, so any etching, onset or end of growth there is unsure. Up to 400 °C the film is etched as TiF3 in only some functionals (400 °C in rev-vdW-DF2; 250 to 400 °C in RPBE), so that may be their error. At 250 °C that gas's vapour pressure is about 1e-7 Pa in rev-vdW-DF2, 1e-10 Pa in r²SCAN+rVV10, 1e-9 Pa in optB88-vdW and 1e1 Pa in RPBE. In rev-vdW-DF2 at 350 to 400 °C a dose converts or removes nearly all of the main solid in the one layer within reach, so with a deeper reach it might go on. Near or below the simulated amounts of C*, DFT's layers rebuild the face or react, so their saturation is unsure, and a real face may go on reacting.", "r²SCAN+rVV10": 398.0}, {"member": "Al(CH3CH(CH2)CH3)3", "note": "None up to 923 K in rev-vdW-DF2, r²SCAN+rVV10, optB88-vdW and RPBE. AlF or AlF3 or TiF3 leaves as fast as its vapour pressure in the model allows at 275 to 450 °C in rev-vdW-DF2; 375 to 625 °C in r²SCAN+rVV10; 275 to 450 °C in optB88-vdW; 150 °C in RPBE. That rate is an upper bound, and the pressure can be several powers of ten off, so any etching, onset or end of growth there is unsure. Up to 400 °C the film is etched as TiF3 in only some functionals (250 to 400 °C in RPBE), so that may be their error. At 250 °C that gas's vapour pressure is about 1e-7 Pa in rev-vdW-DF2, 1e-10 Pa in r²SCAN+rVV10, 1e-9 Pa in optB88-vdW and 1e1 Pa in RPBE. In rev-vdW-DF2 at 225 to 400 °C a dose converts or removes nearly all of the main solid in the one layer within reach, so with a deeper reach it might go on."}, {"member": "Al(N(CH3)2)3 and then H2", "note": "None up to 923 K in rev-vdW-DF2, r²SCAN+rVV10, optB88-vdW and RPBE. The cycles already deposit from 523 K in optB88-vdW (solid TiC), and only the favouring of that solid keeps this from counting. How much of it would form wasn't calculated. AlF or AlF3 or TiF3 leaves as fast as its vapour pressure in the model allows at 275 to 325 and 375 to 425 °C in rev-vdW-DF2; 375 to 575 °C in r²SCAN+rVV10; 275 to 425 °C in optB88-vdW; 150 °C in RPBE. That rate is an upper bound, and the pressure can be several powers of ten off, so any etching, onset or end of growth there is unsure. In rev-vdW-DF2 at 400 °C a dose converts or removes nearly all of the main solid in the one layer within reach, so with a deeper reach it might go on. Near or below the simulated amounts of C* and N*, DFT's layers rebuild the face or react, so their saturation is unsure, and a real face may go on reacting."}, {"member": "AlCl3 and then H2", "note": "None up to 923 K in rev-vdW-DF2, r²SCAN+rVV10, optB88-vdW and RPBE. AlCl2F or AlClF2 or AlF or AlF3 or TiF3 leaves as fast as its vapour pressure in the model allows at 125 and 275 to 450 °C in rev-vdW-DF2; 200 to 250 and 350 to 625 °C in r²SCAN+rVV10; 150 to 200 and 300 to 450 °C in optB88-vdW; 150 °C in RPBE. That rate is an upper bound, and the pressure can be several powers of ten off, so any etching, onset or end of growth there is unsure. In rev-vdW-DF2 at 200 to 225 and 325 to 400 °C a dose converts or removes nearly all of the main solid in the one layer within reach, so with a deeper reach it might go on. Near or below the simulated amounts of Cl*, DFT's layers rebuild the face or react, so their saturation is unsure, and a real face may go on reacting."}, {"member": "AlH(CH3)2", "note": "None up to 923 K in rev-vdW-DF2, r²SCAN+rVV10, optB88-vdW and RPBE. AlF or AlF3 or TiF3 leaves as fast as its vapour pressure in the model allows at 275 to 450 °C in rev-vdW-DF2; 375 to 625 °C in r²SCAN+rVV10; 275 to 500 °C in optB88-vdW; 150 to 225 °C in RPBE. That rate is an upper bound, and the pressure can be several powers of ten off, so any etching, onset or end of growth there is unsure. In rev-vdW-DF2 at 225 to 400 °C a dose converts or removes nearly all of the main solid in the one layer within reach, so with a deeper reach it might go on. Near or below the simulated amounts of C*, DFT's layers rebuild the face or react, so their saturation is unsure, and a real face may go on reacting."}, {"member": "AlH3(N(CH3)3)", "note": "None up to 923 K in rev-vdW-DF2, r²SCAN+rVV10, optB88-vdW and RPBE. No calculated solid limits how fast AlH2F, AlH3 and AlHF2 can leave, so that volatility is assumed. AlF or AlF3 or TiF3 leaves as fast as its vapour pressure in the model allows at 275 to 450 °C in rev-vdW-DF2; 375 to 575 °C in r²SCAN+rVV10; 250 to 425 °C in optB88-vdW; 150 to 225 °C in RPBE. That rate is an upper bound, and the pressure can be several powers of ten off, so any etching, onset or end of growth there is unsure. In rev-vdW-DF2 at 375 to 400 °C a dose converts or removes nearly all of the main solid in the one layer within reach, so with a deeper reach it might go on. Near or below the simulated amounts of N*, DFT's layers rebuild the face or react, so their saturation is unsure, and a real face may go on reacting."}, {"member": "AlI3 and then H2", "note": "None up to 923 K in rev-vdW-DF2, r²SCAN+rVV10, optB88-vdW and RPBE. AlF or AlF2I or AlF3 or AlFI2 or TiF3 leaves as fast as its vapour pressure in the model allows at 125 and 275 to 450 °C in rev-vdW-DF2; 175 to 225 and 350 to 625 °C in r²SCAN+rVV10; 175 to 225 and 275 to 450 °C in optB88-vdW; 150 °C in RPBE. That rate is an upper bound, and the pressure can be several powers of ten off, so any etching, onset or end of growth there is unsure. In rev-vdW-DF2 at 200 and 325 to 400 °C a dose converts or removes nearly all of the main solid in the one layer within reach, so with a deeper reach it might go on."}]}, {"quantity": "the width of the film's window of self-limited growth up to 400 °C, in K (25 for each temperature in it)", "methods_and_checks": ["Our own mean-field simulations of thermal ALD on one face of the film, every 25 °C from 50 to 650 °C, with rate constants from plane-wave DFT: rev-vdW-DF2's structures and vibrations, and each functional's single points. Doses are 10 Pa of the precursor for 2 s and 100 Pa of each co-reactant for 10 s. optB88-vdW is close kin to rev-vdW-DF2, and RPBE has no dispersion, which can give a molecule a false barrier to landing. The model has only the film's own surface and buries free carbon only where a quantity says so, so it can miss the decomposition that ends a real window. It assumes that by-products never return, so that an uphill cycle can run, that a dose of Si or B limits itself, and that just one layer of a compound film can react in a cycle, and mixes freely. It also assumes that H and a co-reactant's own species don't crowd the precursor's, though in DFT's layers they do. Many windows rest on that, so a note gives rev-vdW-DF2's value with shared crowding where it differs. Each cycle has its own list of steps, whose choice can change a carbon-bearing precursor's growth hundreds of times, and decide whether there is any. A full layer can jam, since a step's products need their whole size in it, which can give a false lack of growth. Growth can be very sensitive to those sizes: making one residue 7% smaller cut one cycle's a hundredfold, and giving fragments that differ only in H their own sizes, in place of one, moved some onsets by over 200 K, in several functionals alike. Growth counts as the film's where it's near its composition, the precursor doesn't go on depositing with its residues, and no one foreign solid stays favoured, with over one atom a nm² of its foreign elements on the face, through all the doses (in unlimited growth, the precursor's) of the last cycle, or of most of the last ones where they swing. One usually is after some dose, so a real film may be impure. Growth doesn't count as self-limited where a longer dose of the precursor, or of a co-reactant with Al or Zn, was found to raise the deposit steeply, to several layers. All four functionals put every checked deposition from a halide, a carbonyl or RuO4 too far uphill, by about half of its enthalpy's mean size, so a lack of growth, or etching, may be false even where they agree. This model missed our pass mark against published processes (70% of each outcome right, and temperatures within 50 K, better than guessing their median and 75% in order). So did an earlier version, whose cases guided its changes. It ran at its own doses, on flat faces, and is fitted to no case, but wasn't built blind to any. Growth counted, self-limited or not, at any temperature that the paper tried, unless one foreign solid stayed favoured. The figures are rev-vdW-DF2's. Its new cases are too few for a pass. Of 6 processes that grew the metal, it grew it in 3, but all of those are just old cases with one more dose. In 6 that grew an oxide or a nitride, it grew no metal, but nothing else either. For 7 precursors, its temperatures of decomposition were a mean 219 K from the published ones (42% of the absolute temperature; +162 K with its sign), or 120 K (23%; +40 K) if their carbon can become graphite, against 85 K for guessing their median. Many of the published ones are only upper bounds, and one is disputed. On the old cases, which are no test of the changes, it grew the metal in 19 of the 24 that did (RPBE in 4, and rev-vdW-DF2 in 2 if every adsorbate crowds every other), and wrongly in 3 of the 11 that didn't. It was off by 78 K (16%; +58 K) in 18 lowest reported temperatures of growth, against 47 K for guessing, and by 267 K (50%; +255 K) in 8 of decomposition, or 126 K (24%; +37 K) with graphite, against 86 K. Temperatures outside 50 to 650 °C count as those ends, and without graphite 9 of the 15 precursors didn't decompose below 650 °C. Most of the processes that grew the metal burn the ligands of Ru, Rh or Ir, and none confirms the model's growth from a chloride, or of a silicide or an aluminide. The model also missed our pass mark on published processes for Co, Cu, Ni, Pt, W and four nitrides, with no silicide or aluminide among them. They were listed beforehand, but the model was then changed after runs on closely related cycles, and a few weren't calculated. In rev-vdW-DF2 it grew the metal in 13 of 15 that did (7 if every adsorbate crowds every other, and 4 in RPBE), though two of those were only a Cu precursor's own decomposition. The count stayed at 13 until more of nitrogen's steps were added, which made it 14, but that came after these results had been seen, so the gain is no test. It grew the metal in just 2 of 12 more that had been set aside as poorer tests. It grew a conducting nitride in 2 of 10 that did, and only from 450 °C. Of 28 that gave an oxide, another nitride or nothing, it wrongly grew the conductor in 11 (4 with that crowding), and nothing in 14. With O₂ or O₃ as the only co-reactant, all 12 processes of Co, Cu, Ni and W really gave oxides, but it gave the metal in 7. It was off by a mean 122 K (23% of the absolute temperature; +89 K with its sign) in 11 lowest reported temperatures of growth, most of all on the nitrides, against 79 K for guessing their median. In 11 temperatures of decomposition, many only bounds and none on Cu or Ni, it was off by 264 K (51%; +264 K), or 135 K (26%; +84 K) with graphite, against 66 K. Those figures count as 650 °C the 2 that didn't grow below that, and the 7 that didn't decompose (1 with graphite)."], "members": [{"member": "Al(C2H5)3", "note": "AlF or AlF3 or TiF3 leaves as fast as its vapour pressure in the model allows at 275 to 450 °C in rev-vdW-DF2; 375 to 625 °C in r²SCAN+rVV10; 300 to 500 °C in optB88-vdW; 150 °C in RPBE. That rate is an upper bound, and the pressure can be several powers of ten off, so any etching, onset or end of growth there is unsure. Up to 400 °C the film is etched as TiF3 in only some functionals (250 to 400 °C in RPBE), so that may be their error. At 250 °C that gas's vapour pressure is about 1e-7 Pa in rev-vdW-DF2, 1e-10 Pa in r²SCAN+rVV10, 1e-9 Pa in optB88-vdW and 1e1 Pa in RPBE. In rev-vdW-DF2 at 350 to 400 °C a dose converts or removes nearly all of the main solid in the one layer within reach, so with a deeper reach it might go on. Near or below the simulated amounts of C*, DFT's layers rebuild the face or react, so their saturation is unsure, and a real face may go on reacting.", "rev-vdW-DF2": 0.0, "r²SCAN+rVV10": 0.0, "optB88-vdW": 0.0, "RPBE": 0.0}, {"member": "Al(CH3)2Cl and then H2", "note": "AlF or AlF3 or TiF3 leaves as fast as its vapour pressure in the model allows at 275 to 450 °C in rev-vdW-DF2; 375 to 625 °C in r²SCAN+rVV10; 300 to 475 °C in optB88-vdW; 150 °C in RPBE. That rate is an upper bound, and the pressure can be several powers of ten off, so any etching, onset or end of growth there is unsure. Up to 400 °C the film is etched as TiCl4 in only some functionals (350 to 400 °C in optB88-vdW; 225 to 275 °C in RPBE), so that may be their error. Up to 400 °C the film is etched as TiF3 in only some functionals (375 to 400 °C in rev-vdW-DF2; 300 to 400 °C in RPBE), so that may be their error. At 300 °C that gas's vapour pressure is about 1e-5 Pa in rev-vdW-DF2, 1e-8 Pa in r²SCAN+rVV10, 1e-6 Pa in optB88-vdW and 1e3 Pa in RPBE. In rev-vdW-DF2 at 275 to 400 °C a dose converts or removes nearly all of the main solid in the one layer within reach, so with a deeper reach it might go on. Near or below the simulated amounts of C*, DFT's layers rebuild the face or react, so their saturation is unsure, and a real face may go on reacting.", "rev-vdW-DF2": 0.0, "optB88-vdW": 0.0, "RPBE": 0.0}, {"member": "Al(CH3)3", "note": "AlF or AlF3 or TiF3 leaves as fast as its vapour pressure in the model allows at 275 to 450 °C in rev-vdW-DF2; 375 to 625 °C in r²SCAN+rVV10; 300 to 500 °C in optB88-vdW; 150 °C in RPBE. That rate is an upper bound, and the pressure can be several powers of ten off, so any etching, onset or end of growth there is unsure. Up to 400 °C the film is etched as TiF3 in only some functionals (325 to 400 °C in RPBE), so that may be their error. At 325 °C that gas's vapour pressure is about 1e-4 Pa in rev-vdW-DF2, 1e-7 Pa in r²SCAN+rVV10, 1e-6 Pa in optB88-vdW and 1e3 Pa in RPBE. In rev-vdW-DF2 at 350 to 400 °C a dose converts or removes nearly all of the main solid in the one layer within reach, so with a deeper reach it might go on. Near or below the simulated amounts of C*, DFT's layers rebuild the face or react, so their saturation is unsure, and a real face may go on reacting.", "rev-vdW-DF2": 0.0, "r²SCAN+rVV10": 0.0, "optB88-vdW": 0.0, "RPBE": 0.0}, {"member": "Al(CH3)3 and then H2", "note": "AlF or AlF3 or TiF3 leaves as fast as its vapour pressure in the model allows at 275 to 450 °C in rev-vdW-DF2; 375 to 625 °C in r²SCAN+rVV10; 300 to 475 °C in optB88-vdW; 150 °C in RPBE. That rate is an upper bound, and the pressure can be several powers of ten off, so any etching, onset or end of growth there is unsure. Up to 400 °C the film is etched as TiF3 in only some functionals (400 °C in rev-vdW-DF2; 250 to 400 °C in RPBE), so that may be their error. At 250 °C that gas's vapour pressure is about 1e-7 Pa in rev-vdW-DF2, 1e-10 Pa in r²SCAN+rVV10, 1e-9 Pa in optB88-vdW and 1e1 Pa in RPBE. In rev-vdW-DF2 at 350 to 400 °C a dose converts or removes nearly all of the main solid in the one layer within reach, so with a deeper reach it might go on. Near or below the simulated amounts of C*, DFT's layers rebuild the face or react, so their saturation is unsure, and a real face may go on reacting.", "rev-vdW-DF2": 0.0, "optB88-vdW": 0.0, "RPBE": 0.0}, {"member": "Al(CH3CH(CH2)CH3)3", "note": "AlF or AlF3 or TiF3 leaves as fast as its vapour pressure in the model allows at 275 to 450 °C in rev-vdW-DF2; 375 to 625 °C in r²SCAN+rVV10; 275 to 450 °C in optB88-vdW; 150 °C in RPBE. That rate is an upper bound, and the pressure can be several powers of ten off, so any etching, onset or end of growth there is unsure. Up to 400 °C the film is etched as TiF3 in only some functionals (250 to 400 °C in RPBE), so that may be their error. At 250 °C that gas's vapour pressure is about 1e-7 Pa in rev-vdW-DF2, 1e-10 Pa in r²SCAN+rVV10, 1e-9 Pa in optB88-vdW and 1e1 Pa in RPBE. In rev-vdW-DF2 at 225 to 400 °C a dose converts or removes nearly all of the main solid in the one layer within reach, so with a deeper reach it might go on.", "rev-vdW-DF2": 0.0, "r²SCAN+rVV10": 0.0, "optB88-vdW": 0.0, "RPBE": 0.0}, {"member": "Al(N(CH3)2)3 and then H2", "note": "AlF or AlF3 or TiF3 leaves as fast as its vapour pressure in the model allows at 275 to 325 and 375 to 425 °C in rev-vdW-DF2; 375 to 575 °C in r²SCAN+rVV10; 275 to 425 °C in optB88-vdW; 150 °C in RPBE. That rate is an upper bound, and the pressure can be several powers of ten off, so any etching, onset or end of growth there is unsure. In rev-vdW-DF2 at 400 °C a dose converts or removes nearly all of the main solid in the one layer within reach, so with a deeper reach it might go on. Near or below the simulated amounts of C* and N*, DFT's layers rebuild the face or react, so their saturation is unsure, and a real face may go on reacting.", "rev-vdW-DF2": 0.0, "r²SCAN+rVV10": 0.0, "optB88-vdW": 0.0, "RPBE": 0.0}, {"member": "AlCl3 and then H2", "note": "AlCl2F or AlClF2 or AlF or AlF3 or TiF3 leaves as fast as its vapour pressure in the model allows at 125 and 275 to 450 °C in rev-vdW-DF2; 200 to 250 and 350 to 625 °C in r²SCAN+rVV10; 150 to 200 and 300 to 450 °C in optB88-vdW; 150 °C in RPBE. That rate is an upper bound, and the pressure can be several powers of ten off, so any etching, onset or end of growth there is unsure. In rev-vdW-DF2 at 200 to 225 and 325 to 400 °C a dose converts or removes nearly all of the main solid in the one layer within reach, so with a deeper reach it might go on. Near or below the simulated amounts of Cl*, DFT's layers rebuild the face or react, so their saturation is unsure, and a real face may go on reacting.", "rev-vdW-DF2": 0.0, "r²SCAN+rVV10": 0.0, "optB88-vdW": 0.0, "RPBE": 0.0}, {"member": "AlH(CH3)2", "note": "AlF or AlF3 or TiF3 leaves as fast as its vapour pressure in the model allows at 275 to 450 °C in rev-vdW-DF2; 375 to 625 °C in r²SCAN+rVV10; 275 to 500 °C in optB88-vdW; 150 to 225 °C in RPBE. That rate is an upper bound, and the pressure can be several powers of ten off, so any etching, onset or end of growth there is unsure. In rev-vdW-DF2 at 225 to 400 °C a dose converts or removes nearly all of the main solid in the one layer within reach, so with a deeper reach it might go on. Near or below the simulated amounts of C*, DFT's layers rebuild the face or react, so their saturation is unsure, and a real face may go on reacting.", "rev-vdW-DF2": 0.0, "r²SCAN+rVV10": 0.0, "optB88-vdW": 0.0, "RPBE": 0.0}, {"member": "AlH3(N(CH3)3)", "note": "No calculated solid limits how fast AlH2F, AlH3 and AlHF2 can leave, so that volatility is assumed. AlF or AlF3 or TiF3 leaves as fast as its vapour pressure in the model allows at 275 to 450 °C in rev-vdW-DF2; 375 to 575 °C in r²SCAN+rVV10; 250 to 425 °C in optB88-vdW; 150 to 225 °C in RPBE. That rate is an upper bound, and the pressure can be several powers of ten off, so any etching, onset or end of growth there is unsure. In rev-vdW-DF2 at 375 to 400 °C a dose converts or removes nearly all of the main solid in the one layer within reach, so with a deeper reach it might go on. Near or below the simulated amounts of N*, DFT's layers rebuild the face or react, so their saturation is unsure, and a real face may go on reacting.", "rev-vdW-DF2": 0.0, "r²SCAN+rVV10": 0.0, "optB88-vdW": 0.0, "RPBE": 0.0}, {"member": "AlI3 and then H2", "note": "AlF or AlF2I or AlF3 or AlFI2 or TiF3 leaves as fast as its vapour pressure in the model allows at 125 and 275 to 450 °C in rev-vdW-DF2; 175 to 225 and 350 to 625 °C in r²SCAN+rVV10; 175 to 225 and 275 to 450 °C in optB88-vdW; 150 °C in RPBE. That rate is an upper bound, and the pressure can be several powers of ten off, so any etching, onset or end of growth there is unsure. In rev-vdW-DF2 at 200 and 325 to 400 °C a dose converts or removes nearly all of the main solid in the one layer within reach, so with a deeper reach it might go on.", "rev-vdW-DF2": 0.0, "r²SCAN+rVV10": 0.0, "optB88-vdW": 0.0, "RPBE": 0.0}]}]}